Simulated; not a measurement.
{"formula": "EuTa6O16", "space_group": "Amm2", "property": "Bader charges", "method": {"name": "r²SCAN, with Bader's analysis of the density", "program": "our DFT code", "known_error": "In our tests on over 100 crystals, our DFT code's and VASP's mean charges of an element differed by 0.01 e in the median, and by about 0.3 e at most, in perchlorates, where our DFT code's match a calculation with all the electrons."}, "notes": ["Sites are numbered by element in the order of the structure's list, and are given only where an element's atoms differ by 0.05 e or more.", "A Bader charge is not an oxidation state: in a salt it's usually smaller, and in an alloy it also counts how the atoms share the space.", "Our own script averages the atoms' charges, and gives any maximum of the density on a bond between two like atoms of a non-metal or metalloid to those atoms.", "Electrons between the atoms, as in an electride, count as an atom's unless the density has a maximum there.", "The values leave out spin–orbit coupling.", "The remaining notes are on the crystal's structure and ground state.", "r²SCAN can make the volume of a compound of divalent Eu 5% too small.", "r²SCAN can choose the wrong magnetic order in a metal."], "caution": "The crystal's structure or ground state is in some doubt; see the notes after the results.", "values": {"mean_charges_e": {"Eu": 1.75, "Ta": 3.06, "O": -1.26}, "charges_of_unlike_sites_e": {"O1": -1.25, "O2": -1.2, "O3": -1.27, "O4": -1.32, "O5": -1.25, "O6": -1.23, "O7": -1.27, "O8": -1.31, "O9": -1.18, "O10": -1.28}, "mean_basin_volumes_Å3": {"Eu": 17.1, "Ta": 9.1, "O": 13.9}}, "structure": {"cell": {"a": 3.868, "b": 10.317, "c": 14.783}, "sites": [["Eu", "2a", 0, 0, 0.0001], ["Ta", "2b", 0.5, 0, 0.1888], ["Ta", "2b", 0.5, 0, 0.4045], ["Ta", "4e", 0.5, 0.1839, 0.8392], ["Ta", "4e", 0.5, 0.1849, 0.5861], ["O", "2a", 0, 0, 0.1764], ["O", "2a", 0, 0, 0.3991], ["O", "2b", 0.5, 0, 0.5436], ["O", "2b", 0.5, 0, 0.8888], ["O", "4d", 0, 0.1708, 0.8611], ["O", "4d", 0, 0.1906, 0.5856], ["O", "4e", 0.5, 0.1244, 0.2894], ["O", "4e", 0.5, 0.1258, 0.084], ["O", "4e", 0.5, 0.1475, 0.7149], ["O", "4e", 0.5, 0.1921, 0.4463]], "relaxed_in": "r²SCAN", "starting_structure": "a guess, made by putting other elements into another crystal's structure, and relaxing or resizing it with learned potentials"}, "ground_state": {"method": "r²SCAN", "program": "our DFT code", "energy_above_hull_meV_per_atom": 14, "magnetic_order": "ferromagnetic", "kind_of_order_is_decided_in_this_method": false}, "notes_on_the_results": {"notes": ["The remaining notes are on the crystal's structure and ground state.", "The magnetic order is undecided, since the lowest states are too close to rank with confidence.", "r²SCAN puts europium's filled 4f states too high, which often closes a gap, and then makes its magnetic order unreliable. In that functional the crystal's electrons nearly fill whole bands, so the real one may well be a semiconductor.", "Spin–orbit coupling takes the ground state's density of states at the Fermi level from 0.19 to 0.45 per eV per atom."]}, "run_times": {"this_property": ["Our DFT code, r²SCAN single point with Bader charges (23 atoms, 336 k-points, spin-polarised): 5.2 min on 16 vCPUs (Intel Xeon)."]}}